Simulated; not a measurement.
{"material": "Fm-3m Rh(111) on P6₃/mmc WS₂(0001)", "family": "metals on semiconductors and insulators", "design": {"substrate": "WS2", "film": "Rh", "fit": 1}, "method": "One abrupt interface between two stoichiometric slabs in vacuum, at 0 K, with the film strained to the substrate. Indices are on the axes of each space group's standard setting. Each crystal was relaxed beforehand in r²SCAN+rVV10 in VASP. The learned potential PET-MAD ranked its faces and endings, and with D3 chose the arrangement, and but for magnetic metals and some other magnets set the film's thinning and inner displacements and each slab's far face, which DFT holds as they are. r²SCAN+rVV10 in our DFT code (PAW, 480 eV, dipole correction) relaxed up to 6 Å on each side of the interface, and the same atoms of each slab alone, for up to three pairs of endings. The values are those of the pair with the highest work of separation less the cost of its two cuts, which is the potential's less what the bare slabs gain in DFT. Band edges are those of the unstrained bulk crystals in HSE06, plus any spin–orbit shift from r²SCAN in VASP, lined up by the atoms' potentials in each slab's middle, and followed to the interface along any field there.", "check_against_measurements": {"summary": "The barriers were compared with published measurements on 249 pairs, whatever face was measured and with a pair's two barriers related by its measured gap, and were 0.45 eV off for electrons and 0.53 for holes (root mean square), with the largest misses on wide gaps. Their differences between two substrates under one metal beat predicting none, though for electrons only narrowly without the gaps of over 5 eV, but those between two metals on one substrate didn't: they were 0.44 eV off against 0.38, though 70% of those measured at 0.2 eV or more had the right sign. The works were compared with those of 62 pairs, mostly from liquid drops on ceramics or glass and then raised by 28% (the median by which the solid metals' calculated surface energies exceed their liquids' measured surface tensions), and were 0.76 J/m² too high on average, most of all on nitrides, SiC and diamond, and their differences were worse than predicting none (1.04 against 0.54 J/m²). The dipole is unchecked. Where two metals' barriers were calculated to differ by 0.65 eV or more, the measured difference was typically a third of that, so a ranking of metals is the calculation's, and may not hold in real contacts. The 25 electron barriers that were calculated at 0.6 eV or less, with 1.5 eV or more for holes, were 0.5 eV too low on average. About a fifth of the library was added after this comparison: most of its magnets, ordered alloys and semimetals, every crystal of over 24 atoms, and those with Pr, Nd or a noble gas. Eleven electron barriers with those metals, seven of them Cr's, were then 0.77 eV off, or 0.43 without Cr on BN, which was 2.2 eV too low. Three more were stopped unfinished.", "properties": {"electron barrier": {"bar": "missed, with an error in a change of substrate of 0.63 eV, against a bar of 0.40 and 1.31 for predicting no change", "least_change_taken_as_resolved": "0.65 eV"}, "hole barrier": {"bar": "missed, with an error in a change of substrate of 0.80 eV, against a bar of 0.40 and 1.71 for predicting no change", "least_change_taken_as_resolved": "0.8 eV"}}, "failed": {"a barrier's change between two metals on one substrate": "an error of 0.44 eV, against a bar of 0.40 and 0.38 for predicting no change", "work of separation": "an error in a change of 1.04 J/m², against a bar of 0.45 and 0.54 for predicting no change"}}, "known_limit": "Against measurements of liquid metals on crystals with a gap, this method's works of separation did worse than predicting no change. They are those of ideal, clean faces, and can be many times the measured ones, above all on diamond, SiC and nitrides.", "warnings": ["Nothing tests how far the two crystals would react in time, or whether this interface could be grown. Other faces, endings or oxygen contents can give very different values."], "substrate": {"formula": "WS2", "space_group": "P6_3/mmc", "lattice_lengths_A": [3.167, 3.167, 12.419], "face": "(0001)", "cells_in_the_ending": 1, "outer_planes_before_relaxing": "S, W at 1.6 Å", "on_the_relaxed_bare_face": "each element's outermost atom lies at a depth of 0.0 Å for S and 1.6 Å for W", "hse06_gap_eV": 1.5, "r2scan_rvv10_gap_without_spin_orbit_coupling_eV": 1.11, "spin_orbit_coupling_included": true, "bare_ionisation_energy_eV": 5.46, "bare_electron_affinity_eV": 3.95}, "film": {"formula": "Rh", "space_group": "Fm-3m", "lattice_lengths_A": [3.795, 3.795, 3.795], "face": "(111)", "cells_in_the_ending": 1, "outer_planes_before_relaxing": "Rh, Rh at 2.2 Å", "note": "The lattice lengths are the unstrained crystal's, and the bare levels the strained film's.", "bare_work_function_eV": 5.17}, "fit": "4 cells of Rh(111) on 3 of WS₂(0001), with [1-10] along [1-100], in 26.1 Å² and 60 atoms; the film is strained by +2.2% and +2.2% in the plane and −1.0% along its normal", "values": {"electron_barrier_eV": 0.75, "hole_barrier_eV": 0.76, "work_of_separation_J_per_m2": 1.41, "shortest_distance_across_A": 2.34, "interface_dipole_eV": 0.47}, "standard_errors": {}, "definitions": {"electron_barrier_eV": "The substrate's conduction edge less the Fermi level.", "hole_barrier_eV": "The Fermi level less the substrate's valence edge.", "work_of_separation_J_per_m2": "The energy to part the interface into two relaxed slabs, with the film still strained.", "shortest_distance_across_A": "The shortest distance between an atom of the substrate and one of the film.", "interface_dipole_eV": "How far joining raises the film's levels against the substrate's, from where a common vacuum level puts them."}, "search": ["the learned potential PET-MAD, with D3's dispersion, relaxed 32 placings, and has a work of separation of 1.84 J/m² for this one", "WS₂ ends, before relaxing and in one cell of its face, in S, W at 1.6 Å"], "other_endings": [], "bonding": "shortest distance across 2.34 Å (Rh–S, the film's atom first); contacts within 1.17 times their covalent radii and 0.7 Å of both atoms' shortest: Rh–S 11.5 per nm² at 2.34 Å", "structure": {"cell_A": [[0.0, 5.486, 0.0], [-4.751, -2.743, 0.0], [0.0, 0.0, 48.0]], "symbols": "S W S S W S S W S S W S S W S S W S S W S S W S S W S S W S S W S S W S Rh Rh Rh Rh Rh Rh Rh Rh Rh Rh Rh Rh Rh Rh Rh Rh Rh Rh Rh Rh Rh Rh Rh Rh", "substrate_atoms": 36, "positions_from_the_learned_potential_A": [[-1.58, 0.91, 6.69], [-3.17, 1.83, 8.25], [-1.58, 0.91, 9.81], [-3.17, 1.83, 12.86], [-1.58, 0.91, 14.42], [-3.17, 1.83, 15.99], [-1.58, 0.91, 19.07], [-3.17, 1.83, 20.63], [-1.58, 0.91, 22.2], [-3.14, 1.82, 25.27], [-1.58, 0.91, 26.86], [-3.21, 1.86, 28.39], [-3.17, 3.66, 6.69], [-0.0, 1.83, 8.25], [-3.17, 3.66, 9.81], [-4.75, -0.91, 12.86], [-3.17, -1.83, 14.42], [-4.75, -0.91, 15.99], [-3.17, -1.83, 19.07], [-4.75, -0.91, 20.63], [-3.17, -1.83, 22.2], [-0.01, 1.82, 25.27], [-3.16, 3.66, 26.81], [-4.69, -0.89, 28.4], [-4.75, 0.91, 6.69], [-1.58, 4.57, 8.25], [-4.75, 0.91, 9.81], [-1.58, 4.57, 12.86], [-0.0, 3.66, 14.42], [-1.58, 4.57, 15.99], [-0.0, 3.66, 19.07], [-1.58, 4.57, 20.63], [-0.0, 3.66, 22.2], [-1.58, -0.9, 25.27], [-4.74, 0.91, 26.81], [-1.58, 4.51, 28.4], [-4.73, -1.84, 41.31], [-0.78, 2.27, 39.21], [-1.57, 0.9, 37.07], [-4.73, -1.84, 34.9], [-0.81, 2.29, 32.74], [-1.56, 0.9, 30.65], [-4.73, 0.9, 41.31], [-0.78, 5.01, 39.21], [-1.57, 3.65, 37.07], [-4.73, 0.9, 34.88], [-0.74, 5.03, 32.74], [-1.56, 3.7, 30.6], [-2.36, -0.47, 41.31], [-3.15, 0.9, 39.21], [-3.94, -0.47, 37.07], [-2.36, -0.47, 34.9], [-3.15, 0.86, 32.74], [-3.99, -0.49, 30.6], [-2.36, 2.27, 41.31], [-3.15, 3.64, 39.21], [-3.94, 2.27, 37.07], [-2.35, 2.27, 34.9], [-3.15, 3.64, 32.76], [-3.89, 2.24, 30.6]], "relaxed_positions_A": [[-1.58, 0.91, 6.69], [-3.17, 1.83, 8.25], [-1.58, 0.91, 9.81], [-3.17, 1.83, 12.86], [-1.58, 0.91, 14.42], [-3.17, 1.83, 15.99], [-1.58, 0.91, 19.07], [-3.17, 1.83, 20.63], [-1.58, 0.91, 22.2], [-3.14, 1.81, 25.27], [-1.57, 0.9, 26.87], [-3.22, 1.86, 28.41], [-3.17, 3.66, 6.69], [-0.0, 1.83, 8.25], [-3.17, 3.66, 9.81], [-4.75, -0.91, 12.86], [-3.17, -1.83, 14.42], [-4.75, -0.91, 15.99], [-3.17, -1.83, 19.07], [-4.75, -0.91, 20.63], [-3.17, -1.83, 22.2], [-0.01, 1.81, 25.27], [-3.16, 3.65, 26.81], [-4.68, -0.89, 28.41], [-4.75, 0.91, 6.69], [-1.58, 4.57, 8.25], [-4.75, 0.91, 9.81], [-1.58, 4.57, 12.86], [0.0, 3.66, 14.42], [-1.58, 4.57, 15.99], [0.0, 3.66, 19.07], [-1.58, 4.57, 20.63], [0.0, 3.66, 22.2], [-1.57, -0.9, 25.27], [-4.74, 0.9, 26.81], [-1.57, 4.49, 28.41], [-4.73, -1.83, 41.34], [-0.78, 2.29, 39.24], [-1.57, 0.92, 37.1], [-4.74, -1.83, 34.93], [-0.81, 2.31, 32.77], [-1.58, 0.9, 30.69], [-4.73, 0.91, 41.34], [-0.78, 5.03, 39.24], [-1.57, 3.66, 37.1], [-4.74, 0.91, 34.91], [-0.75, 5.05, 32.77], [-1.57, 3.71, 30.62], [-2.36, -0.46, 41.34], [-3.15, 0.91, 39.24], [-3.94, -0.45, 37.1], [-2.36, -0.46, 34.93], [-3.15, 0.88, 32.78], [-4.02, -0.51, 30.62], [-2.36, 2.29, 41.34], [-3.15, 3.66, 39.24], [-3.94, 2.29, 37.1], [-2.36, 2.28, 34.93], [-3.15, 3.66, 32.79], [-3.9, 2.23, 30.62]], "largest_force_eV_per_A": 0.013}, "run_times": ["structure search with the learned potential PET-MAD and D3 (60 atoms): 98 s on 16 vCPUs (AMD EPYC).", "r²SCAN+rVV10 potentials and edges of a bulk crystal in our DFT code (6 atoms): 7 s on 16 vCPUs (AMD EPYC).", "HSE06 band edges of a bulk crystal in our DFT code (6 atoms): 10 s on 16 vCPUs (AMD EPYC).", "r²SCAN+rVV10 relaxation of a slab in our DFT code, 3 runs (24 to 60 atoms): 32 to 141 s each on 16 vCPUs (AMD EPYC).", "r²SCAN+rVV10 single point of a slab in our DFT code, 3 runs (24 to 60 atoms): 45 to 134 s each on 16 vCPUs (AMD EPYC)."]}